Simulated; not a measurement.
{"material": "Fm-3m MgS(100) on Pbam Bi₂Al₄O₉(001)", "family": "junctions of semiconductors and insulators", "design": {"substrate": "Bi2Al4O9", "film": "MgS", "fit": 1}, "method": "One abrupt interface between two stoichiometric slabs in vacuum, at 0 K, with the film strained to the substrate. Indices are on the axes of each space group's standard setting. Each crystal was relaxed beforehand in r²SCAN+rVV10 in VASP. The learned potential PET-MAD ranked its faces and endings, and with D3 chose the arrangement, and but for magnetic metals and some other magnets set the film's thinning and inner displacements and each slab's far face, which DFT holds as they are. r²SCAN+rVV10 in our DFT code (PAW, 480 eV, dipole correction) relaxed up to 6 Å on each side of the interface, and the same atoms of each slab alone, for up to three pairs of endings. The values are those of the pair with the highest work of separation less the cost of its two cuts, which is the potential's less what the bare slabs gain in DFT. Band edges are those of the unstrained bulk crystals in HSE06, plus any spin–orbit shift from r²SCAN in VASP, lined up by the atoms' potentials in each slab's middle, and followed to the interface along any field there.", "check_against_measurements": {"summary": "The valence offsets were compared with published measurements on 103 pairs, whatever face was measured, and the conduction offsets on 40, many of them derived from measured gaps. They were 0.91 and 0.93 eV off (root mean square). Half of the valence offsets were within 0.38 eV, but 19 missed by over 1 eV, and the worst by 3.9 eV. Sorted afterwards, those with a face that is said to be made neutral by a partly filled plane, or with a warning of a field, did no better than predicting no change, and those with a gap of over 6 eV were about 1.2 eV off. The work and the dipole are unchecked. About a fifth of the library was added after this comparison: most of its magnets, ordered alloys and semimetals, every crystal of over 24 atoms, and those with Pr, Nd or a noble gas.", "properties": {"valence offset": {"bar": "missed, with a mean error in a change of 0.92 eV, against a bar of 0.35 and 1.76 for predicting no change", "least_change_taken_as_resolved": "0.95 eV"}, "conduction offset": {"bar": "missed, with a mean error in a change of 0.70 eV, against a bar of 0.35 and 1.42 for predicting no change", "least_change_taken_as_resolved": "0.95 eV"}}}, "known_limit": "Our DFT code often warns that a k-mesh, which is shifted off Γ, lacks the crystal's symmetry. For 107 bulk crystals with that warning, the HSE06 gaps were within 0.1 eV of VASP's. Its effect on the slabs is untested.", "warnings": ["Only those faces of Bi₂Al₄O₉ that have small cells were tried, so it may have one of lower energy.", "Nothing tests how far the two crystals would react in time, or whether this interface could be grown. Other faces, endings or oxygen contents can give very different values."], "caution": "Some of these results are doubtful; see the notes after them.", "substrate": {"formula": "Bi2Al4O9", "space_group": "Pbam", "lattice_lengths_A": [7.695, 8.102, 5.677], "face": "(001)", "cells_in_the_ending": 1, "outer_planes_before_relaxing": "Bi₂O₂, Al₂O₄ at 1.4 Å, Al₄O₆ at 2.8 Å (the cut goes through a plane of Bi₄O₄, and leaves it partly filled, with Bi₂O₂)", "on_the_relaxed_bare_face": "each element's outermost atom lies at a depth of 0.0 Å for O, 0.1 Å for Bi and 1.6 Å for Al", "hse06_gap_eV": 3.86, "r2scan_rvv10_gap_without_spin_orbit_coupling_eV": 3.17, "spin_orbit_coupling_included": true, "bare_ionisation_energy_eV": 5.95, "bare_electron_affinity_eV": 2.09}, "film": {"formula": "MgS", "space_group": "Fm-3m", "lattice_lengths_A": [5.18, 5.18, 5.18], "face": "(100)", "cells_in_the_ending": 1, "outer_planes_before_relaxing": "MgS, MgS at 2.6 Å", "on_the_relaxed_bare_face": "each element's outermost atom lies at a depth of 0.0 Å for S and 0.2 Å for Mg", "note": "The lattice lengths are the unstrained crystal's, and the bare levels the strained film's.", "hse06_gap_eV": 3.83, "r2scan_rvv10_gap_without_spin_orbit_coupling_eV": 3.46, "spin_orbit_coupling_included": false, "bare_ionisation_energy_eV": 5.99, "bare_electron_affinity_eV": 2.16}, "fit": "9 cells of MgS(100) on 2 of Bi₂Al₄O₉(001), with [01-1] along [110], in 124.7 Å² and 366 atoms; the film is strained by +4.3% and −1.0% in the plane and −0.7% along its normal", "values": {"valence_offset_eV": 1.04, "conduction_offset_eV": 1.01, "work_of_separation_J_per_m2": 0.37, "shortest_distance_across_A": 2.03, "interface_dipole_eV": 1.08, "alignment": "staggered (type II), with the lower conduction edge in Bi₂Al₄O₉ and the higher valence edge in MgS"}, "standard_errors": {}, "definitions": {"valence_offset_eV": "The film's valence edge less the substrate's.", "conduction_offset_eV": "The film's conduction edge less the substrate's.", "work_of_separation_J_per_m2": "The energy to part the interface into two relaxed slabs, with the film still strained.", "shortest_distance_across_A": "The shortest distance between an atom of the substrate and one of the film.", "interface_dipole_eV": "How far joining raises the film's levels against the substrate's, from where a common vacuum level puts them."}, "search": ["the learned potential PET-MAD, with D3's dispersion, relaxed 32 placings, and has a work of separation of 0.40 J/m² for this one", "Bi₂Al₄O₉ ends, before relaxing and in one cell of its face, in Bi₂O₂, Al₂O₄ at 1.4 Å, Al₄O₆ at 2.8 Å (the cut goes through a plane of Bi₄O₄, and leaves it partly filled, with Bi₂O₂)", "MgS ends, before relaxing and in one cell of its face, in MgS, MgS at 2.6 Å"], "other_endings": [], "bonding": "shortest distance across 2.03 Å (Mg–O, the film's atom first); contacts within 1.17 times their covalent radii and 0.7 Å of both atoms' shortest: Mg–O 2.4 per nm² at 2.03–2.08 Å, S–Bi 0.8 per nm² at 2.86 Å, Mg–Bi 0.8 per nm² at 3.13 Å", "structure": {"cell_A": [[7.695, 8.102, 0.0], [-7.695, 8.102, 0.0], [0.0, 0.0, 53.76]], "symbols": "Bi Bi O O O O O O Al Al Al Al Al Al O O O O O O Al Al O O O O Bi Bi Bi Bi O O O O O O O O Al Al Al Al Al Al O O O O O O Al Al O O O O Bi Bi Bi Bi O O O O O O O O Al Al Al Al Al Al O O O O O O Al Al O O O O Bi Bi Bi Bi O O O O O O O O Al Al Al Al Al Al O O O O O O Al Al O O O O Bi Bi O O Bi Bi O O O O O O Al Al Al Al Al Al O O O O O O Al Al O O O O Bi Bi Bi Bi O O O O O O O O Al Al Al Al Al Al O O O O O O Al Al O O O O Bi Bi Bi Bi O O O O O O O O Al Al Al Al Al Al O O O O O O Al Al O O O O Bi Bi Bi Bi O O O O O O O O Al Al Al Al Al Al O O O O O O Al Al O O O O Bi Bi O O Mg S Mg S Mg S Mg S Mg S Mg S Mg S Mg S Mg S Mg S Mg S Mg S Mg S Mg S Mg S Mg S Mg S Mg S Mg S Mg S Mg S Mg S Mg S Mg S Mg S Mg S Mg S Mg S Mg S Mg S Mg S Mg S Mg S Mg S Mg S Mg S Mg S Mg S Mg S Mg S Mg S Mg S Mg S Mg S Mg S Mg S Mg S Mg S Mg S Mg S Mg S Mg S Mg S Mg S Mg S Mg S Mg S Mg S Mg S Mg S Mg S Mg S Mg S", "substrate_atoms": 240, "positions_from_the_learned_potential_A": [[-1.02, 13.75, 6.64], [-2.82, 9.7, 6.64], [6.65, 7.71, 6.52], [-2.8, 11.76, 6.52], [-1.13, 9.82, 7.94], [0.59, 6.31, 7.91], [4.98, 5.76, 7.94], [-4.44, 10.35, 7.91], [7.45, 8.13, 8.08], [-3.6, 12.18, 8.08], [-1.06, 10.85, 9.41], [1.17, 5.35, 9.3], [-5.02, 9.4, 9.3], [4.91, 6.8, 9.41], [0.11, 4.0, 9.55], [-3.96, 8.05, 9.55], [6.52, 7.49, 9.48], [-6.7, 8.82, 9.21], [2.84, 4.77, 9.21], [-2.67, 11.53, 9.48], [0.0, 0.01, 10.74], [3.84, 4.06, 10.74], [1.03, 6.47, 10.71], [-0.93, 9.78, 10.82], [-4.88, 10.52, 10.7], [4.78, 5.73, 10.82], [-1.28, 13.49, 12.19], [1.28, 2.71, 12.19], [2.56, 6.76, 12.19], [-2.56, 9.44, 12.19], [6.59, 7.55, 12.19], [-6.59, 8.66, 12.19], [2.75, 4.61, 12.19], [-2.75, 11.6, 12.19], [-0.97, 9.77, 13.61], [0.97, 6.43, 13.61], [4.82, 5.72, 13.61], [-4.82, 10.48, 13.61], [0.0, 0.0, 13.67], [3.85, 4.05, 13.67], [-1.14, 10.84, 15.03], [1.14, 5.36, 15.03], [-4.99, 9.41, 15.03], [4.99, 6.79, 15.03], [0.0, 4.05, 15.03], [-3.85, 8.1, 15.03], [6.64, 7.4, 15.03], [-6.64, 8.81, 15.03], [2.79, 4.76, 15.03], [-2.79, 11.45, 15.03], [0.0, 0.0, 16.39], [3.85, 4.05, 16.39], [0.97, 6.43, 16.45], [-0.97, 9.77, 16.45], [-4.82, 10.48, 16.45], [4.82, 5.72, 16.45], [-1.28, 13.49, 17.87], [1.28, 2.71, 17.87], [2.56, 6.76, 17.87], [-2.56, 9.44, 17.87], [6.59, 7.55, 17.87], [-6.59, 8.66, 17.87], [2.75, 4.61, 17.87], [-2.75, 11.6, 17.87], [-0.97, 9.77, 19.29], [0.97, 6.43, 19.29], [4.82, 5.72, 19.29], [-4.82, 10.48, 19.29], [0.0, 0.0, 19.35], [3.85, 4.05, 19.35], [-1.14, 10.84, 20.71], [1.14, 5.36, 20.71], [-4.99, 9.41, 20.71], [4.99, 6.79, 20.71], [0.0, 4.05, 20.71], [-3.85, 8.1, 20.71], [6.64, 7.4, 20.71], [-6.64, 8.81, 20.71], [2.79, 4.76, 20.71], [-2.79, 11.45, 20.71], [0.0, 0.0, 22.07], [3.85, 4.05, 22.07], [0.97, 6.43, 22.12], [-0.97, 9.77, 22.12], [-4.82, 10.48, 22.12], [4.82, 5.72, 22.12], [-1.28, 13.48, 23.55], [1.3, 2.71, 23.55], [2.55, 6.74, 23.55], [-2.55, 9.42, 23.54], [6.57, 7.54, 23.54], [-6.63, 8.66, 23.54], [2.76, 4.6, 23.54], [-2.73, 11.58, 23.56], [-1.0, 9.72, 25.01], [0.94, 6.37, 24.94], [4.84, 5.68, 25.03], [-4.77, 10.44, 24.92], [7.64, 8.1, 25.0], [-3.83, 12.12, 25.01], [-1.13, 10.79, 26.46], [1.08, 5.3, 26.36], [-4.93, 9.38, 26.32], [5.0, 6.73, 26.47], [-0.04, 3.97, 26.37], [-3.81, 8.05, 26.26], [6.63, 7.37, 26.45], [-6.59, 8.78, 26.31], [2.7, 4.62, 26.33], [-2.8, 11.37, 26.48], [-7.63, 8.11, 27.67], [3.7, 3.92, 27.68], [1.09, 6.35, 27.82], [-0.59, 9.8, 27.85], [-4.89, 10.35, 27.81], [4.6, 5.65, 27.83], [0.82, 2.65, 28.79], [2.95, 6.57, 28.94], [-6.94, 8.62, 29.31], [2.94, 4.33, 29.28], [-1.02, 5.65, 6.64], [4.87, 9.7, 6.64], [-1.05, 7.71, 6.52], [-2.8, 3.66, 6.52], [-1.13, 1.71, 7.94], [0.59, 14.41, 7.91], [-2.72, 5.76, 7.94], [3.26, 10.35, 7.91], [-0.25, 8.13, 8.08], [-3.6, 4.07, 8.08], [-1.06, 2.75, 9.41], [1.17, 13.45, 9.3], [2.68, 9.4, 9.3], [-2.78, 6.8, 9.41], [0.11, 12.1, 9.55], [3.73, 8.05, 9.55], [-1.18, 7.49, 9.48], [1.0, 8.82, 9.21], [2.84, 12.87, 9.21], [-2.67, 3.43, 9.48], [0.0, 8.11, 10.74], [-3.85, 4.06, 10.74], [1.03, 14.57, 10.71], [-0.93, 1.68, 10.82], [2.82, 10.52, 10.7], [-2.92, 5.73, 10.82], [-1.28, 5.39, 12.19], [1.28, 10.82, 12.19], [-5.13, 6.76, 12.19], [5.13, 9.44, 12.19], [-1.1, 7.55, 12.19], [1.1, 8.66, 12.19], [2.75, 12.71, 12.19], [-2.75, 3.5, 12.19], [-0.97, 1.67, 13.61], [0.97, 14.53, 13.61], [-2.87, 5.72, 13.61], [2.87, 10.48, 13.61], [0.0, 8.1, 13.67], [-3.85, 4.05, 13.67], [-1.14, 2.74, 15.03], [1.14, 13.47, 15.03], [2.7, 9.41, 15.03], [-2.7, 6.79, 15.03], [0.0, 12.15, 15.03], [3.85, 8.1, 15.03], [-1.06, 7.4, 15.03], [1.06, 8.81, 15.03], [2.79, 12.86, 15.03], [-2.79, 3.34, 15.03], [0.0, 8.1, 16.39], [-3.85, 4.05, 16.39], [0.97, 14.53, 16.45], [-0.97, 1.67, 16.45], [2.87, 10.48, 16.45], [-2.87, 5.72, 16.45], [-1.28, 5.39, 17.87], [1.28, 10.82, 17.87], [-5.13, 6.76, 17.87], [5.13, 9.44, 17.87], [-1.1, 7.55, 17.87], [1.1, 8.66, 17.87], [2.75, 12.71, 17.87], [-2.75, 3.5, 17.87], [-0.97, 1.67, 19.29], [0.97, 14.53, 19.29], [-2.87, 5.72, 19.29], [2.87, 10.48, 19.29], [0.0, 8.1, 19.35], [-3.85, 4.05, 19.35], [-1.14, 2.74, 20.71], [1.14, 13.47, 20.71], [2.7, 9.41, 20.71], [-2.7, 6.79, 20.71], [0.0, 12.15, 20.71], [3.85, 8.1, 20.71], [-1.06, 7.4, 20.71], [1.06, 8.81, 20.71], [2.79, 12.86, 20.71], [-2.79, 3.34, 20.71], [0.0, 8.1, 22.07], [-3.85, 4.05, 22.07], [0.97, 14.53, 22.12], [-0.97, 1.67, 22.12], [2.87, 10.48, 22.12], [-2.87, 5.72, 22.12], [-1.26, 5.36, 23.49], [1.33, 10.79, 23.61], [-5.17, 6.75, 23.57], [5.1, 9.43, 23.49], [-1.1, 7.53, 23.55], [1.1, 8.65, 23.52], [2.77, 12.71, 23.55], [-2.73, 3.49, 23.56], [-1.09, 1.63, 25.0], [0.89, 14.53, 24.93], [-2.76, 5.68, 24.99], [2.97, 10.47, 24.99], [0.02, 8.09, 24.98], [-3.83, 4.08, 25.04], [-1.26, 2.71, 26.41], [1.03, 13.5, 26.38], [2.82, 9.46, 26.47], [-2.59, 6.78, 26.38], [-0.04, 12.14, 26.31], [3.86, 8.06, 26.6], [-0.95, 7.41, 26.47], [1.22, 8.76, 26.22], [2.7, 12.92, 26.3], [-2.86, 3.41, 26.53], [0.31, 8.08, 27.61], [-4.02, 4.26, 27.73], [1.01, 14.59, 27.79], [-0.87, 1.67, 27.78], [2.77, 10.68, 27.84], [-3.05, 5.86, 27.8], [1.05, 10.61, 29.05], [-4.75, 6.99, 28.71], [1.37, 8.57, 29.0], [2.9, 13.02, 29.33], [-4.78, 5.65, 47.06], [0.36, 13.74, 47.24], [0.36, 13.75, 44.65], [-7.34, 8.34, 44.57], [-2.21, 13.75, 42.03], [0.36, 13.75, 42.03], [0.36, 13.75, 39.46], [0.36, 11.05, 39.46], [-2.21, 13.75, 36.88], [0.36, 13.75, 36.88], [0.41, 13.82, 34.25], [-2.2, 13.78, 34.34], [-2.09, 13.88, 31.9], [0.36, 13.7, 31.65], [-2.21, 8.35, 47.06], [-4.78, 8.34, 47.24], [-4.77, 8.35, 44.65], [-4.77, 11.04, 44.57], [-7.34, 8.35, 42.03], [-4.77, 8.35, 42.03], [-4.77, 8.35, 39.46], [-4.77, 5.65, 39.46], [-7.34, 8.35, 36.88], [-4.77, 8.35, 36.88], [-4.79, 8.27, 34.19], [-7.31, 8.35, 34.22], [-7.21, 8.29, 31.28], [-4.65, 8.01, 31.55], [0.35, 11.05, 47.06], [-2.21, 11.04, 47.24], [-2.21, 11.05, 44.65], [-2.21, 13.74, 44.57], [-4.77, 11.05, 42.03], [-2.21, 11.05, 42.03], [-2.21, 11.05, 39.46], [-2.21, 8.35, 39.46], [-4.77, 11.05, 36.88], [-2.21, 11.05, 36.88], [-2.29, 11.06, 34.28], [-4.77, 11.07, 34.28], [3.05, 3.59, 31.16], [-2.25, 11.13, 31.64], [-2.21, 2.95, 47.06], [2.92, 11.04, 47.24], [2.92, 11.05, 44.65], [-4.77, 5.64, 44.57], [0.36, 11.05, 42.03], [2.92, 11.05, 42.03], [2.92, 11.05, 39.46], [2.92, 8.35, 39.46], [0.36, 11.05, 36.88], [2.92, 11.05, 36.88], [2.92, 11.06, 34.33], [0.31, 11.06, 34.4], [0.25, 11.17, 32.02], [2.86, 10.9, 31.72], [0.35, 5.65, 47.06], [-2.21, 5.64, 47.24], [-2.21, 5.65, 44.65], [-2.21, 8.34, 44.57], [-4.77, 5.65, 42.03], [-2.21, 5.65, 42.03], [-2.21, 5.65, 39.46], [-2.21, 2.95, 39.46], [-4.77, 5.65, 36.88], [-2.21, 5.65, 36.88], [-2.25, 5.6, 34.23], [-4.77, 5.57, 34.29], [-4.71, 5.29, 31.37], [-2.15, 5.45, 31.64], [2.92, 8.35, 47.06], [0.36, 8.34, 47.24], [0.36, 8.35, 44.65], [0.36, 11.04, 44.57], [-2.21, 8.35, 42.03], [0.36, 8.35, 42.03], [0.36, 8.35, 39.46], [0.36, 5.65, 39.46], [-2.21, 8.35, 36.88], [0.36, 8.35, 36.88], [0.32, 8.36, 34.34], [-2.26, 8.34, 34.34], [-2.25, 8.5, 31.88], [0.25, 8.41, 31.82], [-7.34, 8.35, 47.06], [5.49, 8.34, 47.24], [5.49, 8.35, 44.65], [-2.21, 2.94, 44.57], [2.92, 8.35, 42.03], [5.49, 8.35, 42.03], [5.49, 8.35, 39.46], [-2.21, 13.75, 39.46], [2.92, 8.35, 36.88], [5.49, 8.35, 36.88], [5.53, 8.36, 34.25], [2.92, 8.38, 34.4], [2.88, 8.46, 31.96], [5.5, 8.38, 31.6], [-4.78, 11.05, 47.06], [0.36, 2.94, 47.24], [0.36, 2.95, 44.65], [0.36, 5.64, 44.57], [-2.21, 2.95, 42.03], [0.36, 2.95, 42.03], [0.36, 2.95, 39.46], [-7.34, 8.35, 39.46], [-2.21, 2.95, 36.88], [0.36, 2.95, 36.88], [0.44, 2.87, 34.29], [-2.16, 2.9, 34.31], [-2.15, 2.91, 31.85], [0.54, 2.99, 31.62], [-2.21, 13.75, 47.06], [2.92, 5.64, 47.24], [2.92, 5.65, 44.65], [2.92, 8.34, 44.57], [0.36, 5.65, 42.03], [2.92, 5.65, 42.03], [2.92, 5.65, 39.46], [-4.77, 11.05, 39.46], [0.36, 5.65, 36.88], [2.92, 5.65, 36.88], [2.91, 5.61, 34.37], [0.34, 5.63, 34.36], [0.25, 5.77, 31.93], [2.88, 5.95, 31.85]], "relaxed_positions_A": [[-1.02, 13.75, 6.64], [-2.82, 9.7, 6.64], [6.65, 7.71, 6.52], [-2.8, 11.76, 6.52], [-1.13, 9.82, 7.94], [0.59, 6.31, 7.91], [4.98, 5.76, 7.94], [-4.44, 10.35, 7.91], [7.45, 8.13, 8.08], [-3.6, 12.18, 8.08], [-1.06, 10.85, 9.41], [1.17, 5.35, 9.3], [-5.02, 9.4, 9.3], [4.91, 6.8, 9.41], [0.11, 4.0, 9.55], [-3.96, 8.05, 9.55], [6.52, 7.49, 9.48], [-6.7, 8.82, 9.21], [2.84, 4.77, 9.21], [-2.67, 11.53, 9.48], [0.0, 0.01, 10.74], [3.84, 4.06, 10.74], [1.03, 6.47, 10.71], [-0.93, 9.78, 10.82], [-4.88, 10.52, 10.7], [4.78, 5.73, 10.82], [-1.28, 13.49, 12.19], [1.28, 2.71, 12.19], [2.56, 6.76, 12.19], [-2.56, 9.44, 12.19], [6.59, 7.55, 12.19], [-6.59, 8.66, 12.19], [2.75, 4.61, 12.19], [-2.75, 11.6, 12.19], [-0.97, 9.77, 13.61], [0.97, 6.43, 13.61], [4.82, 5.72, 13.61], [-4.82, 10.48, 13.61], [0.0, 0.0, 13.67], [3.85, 4.05, 13.67], [-1.14, 10.84, 15.03], [1.14, 5.36, 15.03], [-4.99, 9.41, 15.03], [4.99, 6.79, 15.03], [0.0, 4.05, 15.03], [-3.85, 8.1, 15.03], [6.64, 7.4, 15.03], [-6.64, 8.81, 15.03], [2.79, 4.76, 15.03], [-2.79, 11.45, 15.03], [0.0, 0.0, 16.39], [3.85, 4.05, 16.39], [0.97, 6.43, 16.45], [-0.97, 9.77, 16.45], [-4.82, 10.48, 16.45], [4.82, 5.72, 16.45], [-1.28, 13.49, 17.87], [1.28, 2.71, 17.87], [2.56, 6.76, 17.87], [-2.56, 9.44, 17.87], [6.59, 7.55, 17.87], [-6.59, 8.66, 17.87], [2.75, 4.61, 17.87], [-2.75, 11.6, 17.87], [-0.97, 9.77, 19.29], [0.97, 6.43, 19.29], [4.82, 5.72, 19.29], [-4.82, 10.48, 19.29], [0.0, 0.0, 19.35], [3.85, 4.05, 19.35], [-1.14, 10.84, 20.71], [1.14, 5.36, 20.71], [-4.99, 9.41, 20.71], [4.99, 6.79, 20.71], [0.0, 4.05, 20.71], [-3.85, 8.1, 20.71], [6.64, 7.4, 20.71], [-6.64, 8.81, 20.71], [2.79, 4.76, 20.71], [-2.79, 11.45, 20.71], [0.0, 0.0, 22.07], [3.85, 4.05, 22.07], [0.97, 6.43, 22.12], [-0.97, 9.77, 22.12], [-4.82, 10.48, 22.12], [4.82, 5.72, 22.12], [-1.29, 13.48, 23.56], [1.3, 2.71, 23.55], [2.55, 6.74, 23.55], [-2.55, 9.42, 23.55], [6.56, 7.54, 23.54], [-6.62, 8.66, 23.54], [2.76, 4.6, 23.54], [-2.73, 11.59, 23.56], [-1.0, 9.72, 25.01], [0.95, 6.38, 24.94], [4.83, 5.69, 25.02], [-4.78, 10.45, 24.92], [7.65, 8.1, 25.01], [-3.83, 12.12, 25.02], [-1.12, 10.79, 26.45], [1.07, 5.3, 26.36], [-4.93, 9.38, 26.32], [5.0, 6.73, 26.48], [-0.04, 3.97, 26.3], [-3.8, 8.06, 26.19], [6.63, 7.37, 26.45], [-6.59, 8.78, 26.32], [2.7, 4.62, 26.33], [-2.8, 11.37, 26.47], [-7.63, 8.11, 27.68], [3.7, 3.92, 27.68], [1.09, 6.34, 27.82], [-0.58, 9.81, 27.85], [-4.88, 10.34, 27.81], [4.59, 5.65, 27.84], [0.83, 2.65, 28.78], [2.95, 6.56, 28.95], [-6.93, 8.63, 29.3], [2.93, 4.33, 29.28], [-1.02, 5.65, 6.64], [4.87, 9.7, 6.64], [-1.05, 7.71, 6.52], [-2.8, 3.66, 6.52], [-1.13, 1.71, 7.94], [0.59, 14.41, 7.91], [-2.72, 5.76, 7.94], [3.26, 10.35, 7.91], [-0.25, 8.13, 8.08], [-3.6, 4.07, 8.08], [-1.06, 2.75, 9.41], [1.17, 13.45, 9.3], [2.68, 9.4, 9.3], [-2.78, 6.8, 9.41], [0.11, 12.1, 9.55], [3.73, 8.05, 9.55], [-1.18, 7.49, 9.48], [1.0, 8.82, 9.21], [2.84, 12.87, 9.21], [-2.67, 3.43, 9.48], [0.0, 8.11, 10.74], [-3.85, 4.06, 10.74], [1.03, 14.57, 10.71], [-0.93, 1.68, 10.82], [2.82, 10.52, 10.7], [-2.92, 5.73, 10.82], [-1.28, 5.39, 12.19], [1.28, 10.82, 12.19], [-5.13, 6.76, 12.19], [5.13, 9.44, 12.19], [-1.1, 7.55, 12.19], [1.1, 8.66, 12.19], [2.75, 12.71, 12.19], [-2.75, 3.5, 12.19], [-0.97, 1.67, 13.61], [0.97, 14.53, 13.61], [-2.87, 5.72, 13.61], [2.87, 10.48, 13.61], [0.0, 8.1, 13.67], [-3.85, 4.05, 13.67], [-1.14, 2.74, 15.03], [1.14, 13.47, 15.03], [2.7, 9.41, 15.03], [-2.7, 6.79, 15.03], [0.0, 12.15, 15.03], [3.85, 8.1, 15.03], [-1.06, 7.4, 15.03], [1.06, 8.81, 15.03], [2.79, 12.86, 15.03], [-2.79, 3.34, 15.03], [0.0, 8.1, 16.39], [-3.85, 4.05, 16.39], [0.97, 14.53, 16.45], [-0.97, 1.67, 16.45], [2.87, 10.48, 16.45], [-2.87, 5.72, 16.45], [-1.28, 5.39, 17.87], [1.28, 10.82, 17.87], [-5.13, 6.76, 17.87], [5.13, 9.44, 17.87], [-1.1, 7.55, 17.87], [1.1, 8.66, 17.87], [2.75, 12.71, 17.87], [-2.75, 3.5, 17.87], [-0.97, 1.67, 19.29], [0.97, 14.53, 19.29], [-2.87, 5.72, 19.29], [2.87, 10.48, 19.29], [0.0, 8.1, 19.35], [-3.85, 4.05, 19.35], [-1.14, 2.74, 20.71], [1.14, 13.47, 20.71], [2.7, 9.41, 20.71], [-2.7, 6.79, 20.71], [0.0, 12.15, 20.71], [3.85, 8.1, 20.71], [-1.06, 7.4, 20.71], [1.06, 8.81, 20.71], [2.79, 12.86, 20.71], [-2.79, 3.34, 20.71], [0.0, 8.1, 22.07], [-3.85, 4.05, 22.07], [0.97, 14.53, 22.12], [-0.97, 1.67, 22.12], [2.87, 10.48, 22.12], [-2.87, 5.72, 22.12], [-1.26, 5.36, 23.5], [1.33, 10.8, 23.61], [-5.17, 6.76, 23.58], [5.1, 9.43, 23.49], [-1.1, 7.53, 23.55], [1.11, 8.64, 23.51], [2.76, 12.71, 23.55], [-2.73, 3.49, 23.56], [-1.09, 1.63, 25.0], [0.89, 14.53, 24.93], [-2.77, 5.68, 24.98], [2.98, 10.47, 24.99], [0.03, 8.09, 24.98], [-3.83, 4.08, 25.03], [-1.26, 2.72, 26.4], [1.03, 13.5, 26.38], [2.83, 9.46, 26.46], [-2.59, 6.8, 26.37], [-0.04, 12.14, 26.26], [3.87, 8.07, 26.56], [-0.95, 7.42, 26.47], [1.23, 8.76, 26.22], [2.7, 12.93, 26.3], [-2.86, 3.42, 26.52], [0.32, 8.09, 27.61], [-4.02, 4.27, 27.72], [1.0, 14.59, 27.79], [-0.87, 1.68, 27.78], [2.78, 10.68, 27.83], [-3.05, 5.87, 27.79], [1.06, 10.61, 29.06], [-4.76, 6.99, 28.72], [1.39, 8.58, 28.99], [2.89, 13.02, 29.32], [-4.78, 5.64, 47.09], [0.35, 13.73, 47.27], [0.35, 13.74, 44.67], [-7.34, 8.33, 44.6], [-2.21, 13.74, 42.05], [0.35, 13.74, 42.05], [0.35, 13.74, 39.48], [0.35, 11.04, 39.48], [-2.21, 13.74, 36.91], [0.35, 13.74, 36.91], [0.4, 13.81, 34.27], [-2.21, 13.77, 34.35], [-2.1, 13.87, 31.9], [0.35, 13.68, 31.64], [-2.22, 8.34, 47.09], [-4.78, 8.33, 47.27], [-4.78, 8.34, 44.67], [-4.78, 11.03, 44.6], [-7.34, 8.33, 42.05], [-4.78, 8.33, 42.05], [-4.78, 8.33, 39.48], [-4.78, 5.63, 39.48], [-7.34, 8.33, 36.91], [-4.78, 8.33, 36.91], [-4.8, 8.26, 34.23], [-7.31, 8.34, 34.23], [-7.21, 8.29, 31.29], [-4.65, 7.98, 31.54], [0.35, 11.04, 47.09], [-2.21, 11.03, 47.27], [-2.21, 11.04, 44.67], [-2.21, 13.73, 44.6], [-4.78, 11.04, 42.05], [-2.21, 11.04, 42.05], [-2.21, 11.04, 39.48], [-2.21, 8.33, 39.48], [-4.78, 11.04, 36.91], [-2.21, 11.04, 36.91], [-2.29, 11.05, 34.31], [-4.77, 11.06, 34.29], [3.05, 3.59, 31.16], [-2.26, 11.11, 31.63], [-2.22, 2.94, 47.09], [2.92, 11.03, 47.27], [2.92, 11.04, 44.67], [-4.78, 5.63, 44.6], [0.35, 11.04, 42.05], [2.92, 11.04, 42.05], [2.92, 11.04, 39.48], [2.92, 8.33, 39.48], [0.35, 11.04, 36.91], [2.92, 11.04, 36.91], [2.91, 11.05, 34.35], [0.3, 11.05, 34.41], [0.24, 11.16, 32.03], [2.86, 10.89, 31.73], [0.35, 5.64, 47.09], [-2.21, 5.63, 47.27], [-2.21, 5.64, 44.67], [-2.21, 8.33, 44.6], [-4.78, 5.63, 42.05], [-2.21, 5.63, 42.05], [-2.21, 5.63, 39.48], [-2.21, 2.93, 39.48], [-4.78, 5.63, 36.91], [-2.21, 5.63, 36.91], [-2.25, 5.59, 34.25], [-4.77, 5.56, 34.29], [-4.71, 5.28, 31.37], [-2.14, 5.42, 31.64], [2.91, 8.34, 47.09], [0.35, 8.33, 47.27], [0.35, 8.34, 44.67], [0.35, 11.03, 44.6], [-2.21, 8.33, 42.05], [0.35, 8.33, 42.05], [0.35, 8.33, 39.48], [0.35, 5.63, 39.48], [-2.21, 8.33, 36.91], [0.35, 8.33, 36.91], [0.32, 8.34, 34.35], [-2.27, 8.32, 34.35], [-2.26, 8.48, 31.89], [0.24, 8.39, 31.82], [-7.35, 8.34, 47.09], [5.48, 8.33, 47.27], [5.48, 8.34, 44.67], [-2.21, 2.93, 44.6], [2.92, 8.33, 42.05], [5.48, 8.33, 42.05], [5.48, 8.33, 39.48], [-2.21, 13.74, 39.48], [2.92, 8.33, 36.91], [5.48, 8.33, 36.91], [5.52, 8.35, 34.27], [2.92, 8.38, 34.41], [2.88, 8.45, 31.97], [5.5, 8.37, 31.59], [-4.78, 11.04, 47.09], [0.35, 2.93, 47.27], [0.35, 2.94, 44.67], [0.35, 5.63, 44.6], [-2.21, 2.93, 42.05], [0.35, 2.93, 42.05], [0.35, 2.93, 39.48], [-7.34, 8.33, 39.48], [-2.21, 2.93, 36.91], [0.35, 2.93, 36.91], [0.43, 2.87, 34.31], [-2.16, 2.89, 34.32], [-2.15, 2.88, 31.85], [0.54, 2.98, 31.61], [-2.22, 13.74, 47.09], [2.92, 5.63, 47.27], [2.92, 5.64, 44.67], [2.92, 8.33, 44.6], [0.35, 5.63, 42.05], [2.92, 5.63, 42.05], [2.92, 5.63, 39.48], [-4.78, 11.04, 39.48], [0.35, 5.63, 36.91], [2.92, 5.63, 36.91], [2.91, 5.6, 34.4], [0.34, 5.62, 34.37], [0.27, 5.75, 31.93], [2.89, 5.94, 31.86]], "largest_force_eV_per_A": 0.023}, "notes_on_the_results": {"warnings": ["Bi₂Al₄O₉'s bare levels, and so the dipole, are those of its partly filled plane, and may be far from a real surface's. So may the line-up, where the crystals hardly bond."]}, "run_times": ["structure search with the learned potential PET-MAD and D3 (366 atoms): 1,585 s on 16 vCPUs (AMD EPYC).", "r²SCAN+rVV10 potentials and edges of a bulk crystal in our DFT code, 2 runs (2 to 30 atoms): 3 to 7 s each on 16 vCPUs (AMD EPYC).", "HSE06 band edges of a bulk crystal in our DFT code (30 atoms): 16 s on 60 vCPUs (AMD EPYC).", "HSE06 band edges of a bulk crystal in our DFT code (2 atoms): 4 s on 16 vCPUs (AMD EPYC).", "r²SCAN+rVV10 relaxation of a slab in our DFT code, 3 runs (126 to 366 atoms): 55 to 1,094 s each on 16 vCPUs (AMD EPYC).", "r²SCAN+rVV10 single point of a slab in our DFT code, 3 runs (126 to 366 atoms): 42 to 349 s each on 16 vCPUs (AMD EPYC, Intel Xeon)."]}